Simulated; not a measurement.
{"material": "F-43m GaN(110) on Cmc2₁ Sr₂Nb₂O₇(010)", "family": "junctions of semiconductors and insulators", "design": {"substrate": "Sr2Nb2O7", "film": "GaN F-43m", "fit": 1}, "method": "One abrupt interface between two stoichiometric slabs in vacuum, at 0 K, with the film strained to the substrate. Indices are on the axes of each space group's standard setting. Each crystal was relaxed beforehand in r²SCAN+rVV10 in VASP. The learned potential PET-MAD ranked its faces and endings, and with D3 chose the arrangement, and but for magnetic metals and some other magnets set the film's thinning and inner displacements and each slab's far face, which DFT holds as they are. r²SCAN+rVV10 in our DFT code (PAW, 480 eV, dipole correction) relaxed up to 6 Å on each side of the interface, and the same atoms of each slab alone, for up to three pairs of endings. The values are those of the pair with the highest work of separation less the cost of its two cuts, which is the potential's less what the bare slabs gain in DFT. Band edges are those of the unstrained bulk crystals in HSE06, plus any spin–orbit shift from r²SCAN in VASP, lined up by the atoms' potentials in each slab's middle, and followed to the interface along any field there.", "check_against_measurements": {"summary": "The valence offsets were compared with published measurements on 103 pairs, whatever face was measured, and the conduction offsets on 40, many of them derived from measured gaps. They were 0.91 and 0.93 eV off (root mean square). Half of the valence offsets were within 0.38 eV, but 19 missed by over 1 eV, and the worst by 3.9 eV. Sorted afterwards, those with a face that is said to be made neutral by a partly filled plane, or with a warning of a field, did no better than predicting no change, and those with a gap of over 6 eV were about 1.2 eV off. The work and the dipole are unchecked. About a fifth of the library was added after this comparison: most of its magnets, ordered alloys and semimetals, every crystal of over 24 atoms, and those with Pr, Nd or a noble gas.", "properties": {"valence offset": {"bar": "missed, with a mean error in a change of 0.92 eV, against a bar of 0.35 and 1.76 for predicting no change", "least_change_taken_as_resolved": "0.95 eV"}, "conduction offset": {"bar": "missed, with a mean error in a change of 0.70 eV, against a bar of 0.35 and 1.42 for predicting no change", "least_change_taken_as_resolved": "0.95 eV"}}}, "known_limit": "Our DFT code often warns that a k-mesh, which is shifted off Γ, lacks the crystal's symmetry. For 107 bulk crystals with that warning, the HSE06 gaps were within 0.1 eV of VASP's. Its effect on the slabs is untested.", "warnings": ["Nothing tests how far the two crystals would react in time, or whether this interface could be grown. Other faces, endings or oxygen contents can give very different values."], "substrate": {"formula": "Sr2Nb2O7", "space_group": "Cmc2_1", "lattice_lengths_A": [3.961, 26.652, 5.713], "face": "(010)", "cells_in_the_ending": 1, "outer_planes_before_relaxing": "SrO, O at 0.4 Å, Nb at 1.4 Å, O at 1.7 Å", "on_the_relaxed_bare_face": "each element's outermost atom lies at a depth of 0.0 Å for O, 0.7 Å for Sr and 1.3 Å for Nb", "hse06_gap_eV": 4.05, "r2scan_rvv10_gap_without_spin_orbit_coupling_eV": 3.18, "spin_orbit_coupling_included": true, "bare_ionisation_energy_eV": 7.7, "bare_electron_affinity_eV": 3.65}, "film": {"formula": "GaN", "space_group": "F-43m", "lattice_lengths_A": [4.497, 4.497, 4.497], "face": "(110)", "cells_in_the_ending": 1, "outer_planes_before_relaxing": "GaN, GaN at 1.6 Å", "on_the_relaxed_bare_face": "each element's outermost atom lies at a depth of 0.0 Å for N and 0.2 Å for Ga", "note": "The lattice lengths are the unstrained crystal's, and the bare levels the strained film's.", "hse06_gap_eV": 3.0, "r2scan_rvv10_gap_without_spin_orbit_coupling_eV": 2.14, "spin_orbit_coupling_included": true, "bare_ionisation_energy_eV": 6.69, "bare_electron_affinity_eV": 3.69}, "fit": "3 cells of GaN(110) on 2 of Sr₂Nb₂O₇(010), with [1-1-2] along [001], in 45.3 Å² and 160 atoms; the film is strained by +3.7% and +1.7% in the plane and −1.3% along its normal", "values": {"valence_offset_eV": 1.46, "conduction_offset_eV": 0.41, "work_of_separation_J_per_m2": 0.8, "shortest_distance_across_A": 1.98, "interface_dipole_eV": 0.45, "alignment": "staggered (type II), with the lower conduction edge in Sr₂Nb₂O₇ and the higher valence edge in GaN"}, "standard_errors": {}, "definitions": {"valence_offset_eV": "The film's valence edge less the substrate's.", "conduction_offset_eV": "The film's conduction edge less the substrate's.", "work_of_separation_J_per_m2": "The energy to part the interface into two relaxed slabs, with the film still strained.", "shortest_distance_across_A": "The shortest distance between an atom of the substrate and one of the film.", "interface_dipole_eV": "How far joining raises the film's levels against the substrate's, from where a common vacuum level puts them."}, "search": ["the learned potential PET-MAD, with D3's dispersion, relaxed 32 placings, and has a work of separation of 0.81 J/m² for this one", "Sr₂Nb₂O₇ ends, before relaxing and in one cell of its face, in SrO, O at 0.4 Å, Nb at 1.4 Å, O at 1.7 Å", "GaN ends, before relaxing and in one cell of its face, in GaN, GaN at 1.6 Å"], "other_endings": [], "bonding": "shortest distance across 1.98 Å (Ga–O, the film's atom first); contacts within 1.17 times their covalent radii and 0.7 Å of both atoms' shortest: Ga–O 2.2 per nm² at 1.98 Å, N–Sr 4.4 per nm² at 2.57–2.91 Å, Ga–Sr 2.2 per nm² at 3.38 Å", "structure": {"cell_A": [[0.0, 5.713, 0.0], [-7.922, 0.0, 0.0], [0.0, 0.0, 57.6]], "symbols": "O Sr O Nb O O O Nb Sr O O O O Sr Nb O O O Nb O Sr O O Sr O Nb O O O Nb Sr O O O O Sr Nb O O O Nb O Sr O O Sr O Nb O O O Nb Sr O O O O Sr Nb O O O Nb O Sr O O Sr O Nb O O O Nb Sr O O O O Sr Nb O O O Nb O Sr O Ga N Ga N Ga N Ga N Ga N Ga N Ga N Ga N Ga N Ga N Ga N Ga N Ga N Ga N Ga N Ga N Ga N Ga N Ga N Ga N Ga N Ga N Ga N Ga N Ga N Ga N Ga N Ga N Ga N Ga N Ga N Ga N Ga N Ga N Ga N Ga N", "substrate_atoms": 88, "positions_from_the_learned_potential_A": [[-3.96, 1.04, 6.8], [-1.98, 2.41, 7.48], [-3.96, 3.89, 7.17], [-3.96, 5.46, 8.07], [-1.98, 5.67, 8.45], [-3.96, 1.75, 9.48], [-3.96, 4.61, 10.02], [-3.95, 2.88, 10.93], [-1.98, 0.02, 11.08], [-1.98, 2.99, 11.17], [-3.96, 1.42, 12.27], [-3.96, 4.28, 12.69], [-1.98, 0.14, 13.78], [-1.98, 2.87, 13.86], [-3.96, 0.01, 14.03], [-3.96, 1.74, 14.95], [-3.96, 4.56, 15.46], [-1.98, 2.88, 16.51], [-3.96, 2.69, 16.81], [-3.96, 1.18, 17.82], [-1.98, 5.35, 17.98], [-0.0, 3.9, 18.22], [-1.98, 1.04, 20.06], [-3.96, 2.5, 20.31], [-1.98, 4.04, 20.47], [-1.98, 5.55, 21.48], [-3.96, 0.03, 21.78], [-1.98, 1.7, 22.83], [-1.98, 4.6, 23.33], [-1.98, 2.86, 24.25], [-0.0, 0.02, 24.43], [-3.96, 3.0, 24.5], [-1.98, 1.42, 25.6], [-1.98, 4.28, 26.01], [-0.0, 0.0, 27.2], [-3.97, 2.88, 27.22], [-1.99, 5.71, 27.36], [-1.91, 1.76, 28.26], [-2.25, 4.58, 28.8], [-0.02, 3.11, 29.87], [-1.92, 2.6, 30.15], [-1.69, 1.06, 31.0], [-3.91, 5.53, 30.74], [-2.29, 3.77, 31.61], [-7.92, 1.04, 6.8], [-5.94, 2.41, 7.48], [-7.92, 3.89, 7.17], [-7.92, 5.46, 8.07], [-5.94, 5.67, 8.45], [-7.92, 1.75, 9.48], [-7.92, 4.61, 10.02], [-7.91, 2.88, 10.93], [-5.94, 0.02, 11.08], [-5.94, 2.99, 11.17], [-7.92, 1.42, 12.27], [-7.92, 4.28, 12.69], [-5.94, 0.14, 13.78], [-5.94, 2.87, 13.86], [-7.92, 0.01, 14.03], [-7.92, 1.74, 14.95], [-7.92, 4.56, 15.46], [-5.94, 2.88, 16.51], [-7.92, 2.69, 16.81], [-7.92, 1.18, 17.82], [-5.94, 5.35, 17.98], [-3.96, 3.9, 18.22], [-5.94, 1.04, 20.06], [-7.92, 2.5, 20.31], [-5.94, 4.04, 20.47], [-5.94, 5.55, 21.48], [-7.92, 0.03, 21.78], [-5.94, 1.7, 22.83], [-5.94, 4.6, 23.33], [-5.94, 2.86, 24.25], [-3.96, 0.02, 24.43], [-7.92, 3.0, 24.5], [-5.94, 1.42, 25.6], [-5.94, 4.28, 26.01], [-3.95, 0.25, 27.06], [-7.91, 2.89, 27.15], [-5.91, 0.01, 27.36], [-6.02, 1.75, 28.25], [-5.64, 4.54, 28.74], [-3.94, 2.41, 29.85], [-5.9, 2.64, 30.17], [-6.13, 1.08, 31.02], [-7.88, 5.11, 31.4], [-5.72, 3.95, 31.43], [-2.3, 1.29, 50.59], [-3.12, 2.95, 50.8], [-2.42, 3.97, 49.32], [-3.1, 0.12, 49.28], [-2.42, 1.11, 47.67], [-0.45, 1.09, 47.7], [-2.43, 3.96, 46.13], [-3.09, 0.13, 46.13], [-2.43, 1.1, 44.56], [-0.45, 1.08, 44.56], [-5.07, 0.15, 42.99], [-3.09, 0.13, 42.99], [-2.43, 1.1, 41.42], [-3.09, 2.99, 41.42], [-2.43, 3.96, 39.85], [-3.09, 0.13, 39.85], [-2.43, 1.1, 38.27], [-0.46, 1.08, 38.29], [-2.43, 3.96, 36.69], [-3.09, 0.14, 36.69], [-2.44, 1.1, 35.05], [-0.48, 1.08, 35.14], [-2.35, 4.06, 33.56], [-3.17, 0.07, 33.56], [-4.94, 3.2, 50.59], [-5.76, 4.85, 50.8], [-5.06, 0.17, 49.32], [-5.74, 2.02, 49.28], [-5.06, 3.01, 47.67], [-3.09, 2.99, 47.7], [-5.07, 0.15, 46.13], [-5.74, 2.03, 46.13], [-5.07, 3.01, 44.56], [-3.09, 2.99, 44.56], [-7.71, 2.05, 42.99], [-5.74, 2.03, 42.99], [-5.07, 3.01, 41.42], [-5.74, 4.89, 41.42], [-5.07, 0.15, 39.85], [-5.74, 2.03, 39.85], [-5.06, 3.01, 38.3], [-3.09, 2.99, 38.27], [-5.06, 0.16, 36.78], [-5.73, 2.04, 36.75], [-5.03, 3.02, 35.15], [-3.07, 2.98, 35.07], [-4.98, 0.3, 33.92], [-5.76, 1.96, 33.73], [-7.58, 5.1, 50.59], [-0.47, 1.04, 50.8], [-7.7, 2.07, 49.32], [-0.46, 3.93, 49.28], [-7.71, 4.92, 47.67], [-5.73, 4.9, 47.7], [-7.71, 2.05, 46.13], [-0.45, 3.94, 46.13], [-7.71, 4.91, 44.56], [-5.74, 4.89, 44.56], [-2.43, 3.96, 42.99], [-0.45, 3.94, 42.99], [-7.71, 4.91, 41.42], [-0.45, 1.08, 41.42], [-7.71, 2.05, 39.85], [-0.45, 3.94, 39.85], [-7.71, 4.91, 38.3], [-5.74, 4.88, 38.31], [-7.71, 2.06, 36.76], [-0.45, 3.94, 36.74], [-7.71, 4.94, 35.17], [-5.75, 4.86, 35.21], [-7.56, 2.29, 33.89], [-0.42, 3.96, 33.65]], "relaxed_positions_A": [[-3.96, 1.04, 6.8], [-1.98, 2.41, 7.48], [-3.96, 3.89, 7.17], [-3.96, 5.46, 8.07], [-1.98, 5.67, 8.45], [-3.96, 1.75, 9.48], [-3.96, 4.61, 10.02], [-3.95, 2.88, 10.93], [-1.98, 0.02, 11.08], [-1.98, 2.99, 11.17], [-3.96, 1.42, 12.27], [-3.96, 4.28, 12.69], [-1.98, 0.14, 13.78], [-1.98, 2.87, 13.86], [-3.96, 0.01, 14.03], [-3.96, 1.74, 14.95], [-3.96, 4.56, 15.46], [-1.98, 2.88, 16.51], [-3.96, 2.69, 16.81], [-3.96, 1.18, 17.82], [-1.98, 5.35, 17.98], [0.0, 3.9, 18.22], [-1.98, 1.04, 20.06], [-3.96, 2.5, 20.31], [-1.98, 4.04, 20.47], [-1.98, 5.55, 21.48], [-3.96, 0.03, 21.78], [-1.98, 1.7, 22.83], [-1.98, 4.6, 23.33], [-1.98, 2.86, 24.25], [0.0, 0.02, 24.43], [-3.96, 3.0, 24.5], [-1.98, 1.42, 25.6], [-1.98, 4.28, 26.01], [-0.0, 0.01, 27.19], [-3.97, 2.88, 27.22], [-1.99, 5.72, 27.36], [-1.9, 1.75, 28.26], [-2.25, 4.57, 28.8], [-0.01, 3.11, 29.87], [-1.93, 2.62, 30.14], [-1.69, 1.07, 30.99], [-3.91, 5.55, 30.75], [-2.3, 3.78, 31.61], [-7.92, 1.04, 6.8], [-5.94, 2.41, 7.48], [-7.92, 3.89, 7.17], [-7.92, 5.46, 8.07], [-5.94, 5.67, 8.45], [-7.92, 1.75, 9.48], [-7.92, 4.61, 10.02], [-7.91, 2.88, 10.93], [-5.94, 0.02, 11.08], [-5.94, 2.99, 11.17], [-7.92, 1.42, 12.27], [-7.92, 4.28, 12.69], [-5.94, 0.14, 13.78], [-5.94, 2.87, 13.86], [-7.92, 0.01, 14.03], [-7.92, 1.74, 14.95], [-7.92, 4.56, 15.46], [-5.94, 2.88, 16.51], [-7.92, 2.69, 16.81], [-7.92, 1.18, 17.82], [-5.94, 5.35, 17.98], [-3.96, 3.9, 18.22], [-5.94, 1.04, 20.06], [-7.92, 2.5, 20.31], [-5.94, 4.04, 20.47], [-5.94, 5.55, 21.48], [-7.92, 0.03, 21.78], [-5.94, 1.7, 22.83], [-5.94, 4.6, 23.33], [-5.94, 2.86, 24.25], [-3.96, 0.02, 24.43], [-7.92, 3.0, 24.5], [-5.94, 1.42, 25.6], [-5.94, 4.28, 26.01], [-3.95, 0.25, 27.06], [-7.91, 2.89, 27.16], [-5.92, 0.01, 27.36], [-6.02, 1.74, 28.25], [-5.65, 4.53, 28.74], [-3.94, 2.43, 29.83], [-5.9, 2.66, 30.17], [-6.13, 1.09, 31.03], [-7.88, 5.12, 31.4], [-5.71, 3.96, 31.44], [-2.3, 1.29, 50.6], [-3.12, 2.95, 50.81], [-2.42, 3.98, 49.32], [-3.1, 0.12, 49.28], [-2.42, 1.11, 47.68], [-0.45, 1.09, 47.71], [-2.43, 3.96, 46.14], [-3.1, 0.13, 46.14], [-2.43, 1.1, 44.57], [-0.45, 1.08, 44.57], [-5.07, 0.15, 43.0], [-3.1, 0.13, 43.0], [-2.43, 1.1, 41.43], [-3.1, 2.99, 41.43], [-2.43, 3.96, 39.86], [-3.1, 0.13, 39.86], [-2.44, 1.1, 38.27], [-0.46, 1.08, 38.3], [-2.43, 3.96, 36.69], [-3.09, 0.14, 36.7], [-2.45, 1.1, 35.05], [-0.49, 1.08, 35.14], [-2.35, 4.06, 33.57], [-3.18, 0.08, 33.55], [-4.94, 3.2, 50.6], [-5.76, 4.85, 50.81], [-5.06, 0.17, 49.32], [-5.74, 2.02, 49.28], [-5.06, 3.02, 47.68], [-3.09, 3.0, 47.71], [-5.07, 0.15, 46.14], [-5.74, 2.04, 46.14], [-5.07, 3.01, 44.57], [-3.1, 2.99, 44.57], [-7.71, 2.06, 43.0], [-5.74, 2.04, 43.0], [-5.07, 3.01, 41.43], [-5.74, 4.89, 41.43], [-5.07, 0.15, 39.86], [-5.74, 2.04, 39.86], [-5.07, 3.01, 38.3], [-3.09, 2.99, 38.27], [-5.06, 0.16, 36.78], [-5.73, 2.04, 36.76], [-5.03, 3.02, 35.15], [-3.08, 2.98, 35.07], [-4.99, 0.31, 33.91], [-5.76, 1.97, 33.73], [-7.58, 5.1, 50.6], [-0.47, 1.05, 50.81], [-7.7, 2.07, 49.32], [-0.46, 3.93, 49.28], [-7.71, 4.92, 47.68], [-5.73, 4.9, 47.71], [-7.71, 2.06, 46.14], [-0.45, 3.94, 46.14], [-7.71, 4.91, 44.57], [-5.74, 4.89, 44.57], [-2.43, 3.96, 43.0], [-0.45, 3.94, 43.0], [-7.71, 4.91, 41.43], [-0.45, 1.08, 41.43], [-7.71, 2.06, 39.86], [-0.45, 3.94, 39.86], [-7.72, 4.91, 38.3], [-5.74, 4.89, 38.31], [-7.71, 2.07, 36.76], [-0.46, 3.94, 36.75], [-7.71, 4.94, 35.18], [-5.76, 4.86, 35.22], [-7.57, 2.29, 33.89], [-0.43, 3.97, 33.65]], "largest_force_eV_per_A": 0.02}, "run_times": ["structure search with the learned potential PET-MAD and D3 (160 atoms): 235 s on 16 vCPUs (Intel Xeon).", "r²SCAN+rVV10 potentials and edges of a bulk crystal in our DFT code, 2 runs (2 to 22 atoms): 6 to 8 s each on 16 vCPUs (AMD EPYC).", "HSE06 band edges of a bulk crystal in our DFT code (22 atoms): 18 s on 60 vCPUs (AMD EPYC).", "HSE06 band edges of a bulk crystal in our DFT code (2 atoms): 4 s on 16 vCPUs (AMD EPYC).", "r²SCAN+rVV10 relaxation of a slab in our DFT code, 3 runs (72 to 160 atoms): 105 to 185 s each on 16 vCPUs (AMD EPYC, Intel Xeon).", "r²SCAN+rVV10 single point of a slab in our DFT code, 3 runs (72 to 160 atoms): 76 to 245 s each on 16 vCPUs (AMD EPYC, Intel Xeon)."]}